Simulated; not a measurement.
{"material": "P-6m2 NbN(10-10) on Pmc2₁ AlInN₂(010) [wurtzite (10-10)]", "family": "metals on semiconductors and insulators", "design": {"substrate": "AlInN2", "film": "NbN P-6m2", "fit": 1}, "method": "One abrupt interface between two stoichiometric slabs in vacuum, at 0 K, with the film strained to the substrate. Indices are on the axes of each space group's standard setting. Each crystal was relaxed beforehand in r²SCAN+rVV10 in VASP. The learned potential PET-MAD ranked its faces and endings, and with D3 chose the arrangement, and but for magnetic metals and some other magnets set the film's thinning and inner displacements and each slab's far face, which DFT holds as they are. r²SCAN+rVV10 in our DFT code (PAW, 480 eV, dipole correction) relaxed up to 6 Å on each side of the interface, and the same atoms of each slab alone, for up to three pairs of endings. The values are those of the pair with the highest work of separation less the cost of its two cuts, which is the potential's less what the bare slabs gain in DFT. Band edges are those of the unstrained bulk crystals in HSE06, plus any spin–orbit shift from r²SCAN in VASP, lined up by the atoms' potentials in each slab's middle, and followed to the interface along any field there.", "check_against_measurements": {"summary": "The barriers were compared with published measurements on 249 pairs, whatever face was measured and with a pair's two barriers related by its measured gap, and were 0.45 eV off for electrons and 0.53 for holes (root mean square), with the largest misses on wide gaps. Their differences between two substrates under one metal beat predicting none, though for electrons only narrowly without the gaps of over 5 eV, but those between two metals on one substrate didn't: they were 0.44 eV off against 0.38, though 70% of those measured at 0.2 eV or more had the right sign. The works were compared with those of 62 pairs, mostly from liquid drops on ceramics or glass and then raised by 28% (the median by which the solid metals' calculated surface energies exceed their liquids' measured surface tensions), and were 0.76 J/m² too high on average, most of all on nitrides, SiC and diamond, and their differences were worse than predicting none (1.04 against 0.54 J/m²). The dipole is unchecked. Where two metals' barriers were calculated to differ by 0.65 eV or more, the measured difference was typically a third of that, so a ranking of metals is the calculation's, and may not hold in real contacts. The 25 electron barriers that were calculated at 0.6 eV or less, with 1.5 eV or more for holes, were 0.5 eV too low on average. About a fifth of the library was added after this comparison: most of its magnets, ordered alloys and semimetals, every crystal of over 24 atoms, and those with Pr, Nd or a noble gas. Eleven electron barriers with those metals, seven of them Cr's, were then 0.77 eV off, or 0.43 without Cr on BN, which was 2.2 eV too low. Three more were stopped unfinished.", "properties": {"electron barrier": {"bar": "missed, with an error in a change of substrate of 0.63 eV, against a bar of 0.40 and 1.31 for predicting no change", "least_change_taken_as_resolved": "0.65 eV"}, "hole barrier": {"bar": "missed, with an error in a change of substrate of 0.80 eV, against a bar of 0.40 and 1.71 for predicting no change", "least_change_taken_as_resolved": "0.8 eV"}}, "failed": {"a barrier's change between two metals on one substrate": "an error of 0.44 eV, against a bar of 0.40 and 0.38 for predicting no change", "work of separation": "an error in a change of 1.04 J/m², against a bar of 0.45 and 0.54 for predicting no change"}}, "warnings": ["AlInN₂ is a small ordered cell, which stands for a crystal whose mixed atoms are usually disordered. Its gap and band edges may differ from a random one's by a few tenths of an eV.", "Nothing tests whether the two crystals would react, or whether this interface could be grown. Other faces, endings or oxygen contents can give very different values."], "caution": "Some of these results are doubtful; see the notes after them.", "substrate": {"formula": "AlInN2", "space_group": "Pmc2_1", "lattice_lengths_A": [3.288, 5.762, 5.368], "face": "(010)", "cells_in_the_ending": 1, "outer_planes_before_relaxing": "InN, AlN at 1.0 Å, AlN at 2.7 Å", "hse06_gap_eV": 2.51, "r2scan_rvv10_gap_without_spin_orbit_coupling_eV": 1.75, "spin_orbit_coupling_included": true, "bare_ionisation_energy_eV": 6.04, "bare_electron_affinity_eV": 3.53}, "film": {"formula": "NbN", "space_group": "P-6m2", "lattice_lengths_A": [2.948, 2.948, 2.873], "face": "(10-10)", "cells_in_the_ending": 1, "outer_planes_before_relaxing": "N, Nb at 0.9 Å, N at 2.6 Å", "note": "The lattice lengths are the unstrained crystal's, and the bare levels the strained film's.", "bare_work_function_eV": 5.54}, "fit": "11 cells of NbN(10-10) on 5 of AlInN₂(010), with [1-21-6] along [10-1], in 88.3 Å² and 270 atoms; the film is strained by −2.4% and −2.9% in the plane and +1.5% along its normal", "values": {"electron_barrier_eV": 0.04, "hole_barrier_eV": 2.48, "work_of_separation_J_per_m2": 1.63, "shortest_distance_across_A": 1.92, "interface_dipole_eV": 1.98}, "standard_errors": {"electron_barrier_eV": 0.2, "hole_barrier_eV": 0.2, "interface_dipole_eV": 0.2}, "definitions": {"electron_barrier_eV": "The substrate's conduction edge less the Fermi level.", "hole_barrier_eV": "The Fermi level less the substrate's valence edge.", "work_of_separation_J_per_m2": "The energy to part the interface into two relaxed slabs, with the film still strained.", "shortest_distance_across_A": "The shortest distance between an atom of the substrate and one of the film.", "interface_dipole_eV": "How far joining raises the film's levels against the substrate's, from where a common vacuum level puts them.", "standard_errors": "Rough allowances for tied endings, a field in a slab, charge in r²SCAN's bands or a semimetal's gap on the k-mesh. They aren't statistical, and leave out the method's own error."}, "search": ["the learned potential PET-MAD, with D3's dispersion, relaxed 32 placings, and has a work of separation of 2.04 J/m² for this one", "AlInN₂ ends, before relaxing and in one cell of its face, in InN, AlN at 1.0 Å, AlN at 2.7 Å", "NbN ends, before relaxing and in one cell of its face, in N, Nb at 0.9 Å, N at 2.6 Å", "AlInN₂'s indices are on its ordered cell's axes, and its (010) is the (10-10) face of its parent wurtzite"], "other_endings": [], "bonding": "shortest distance across 1.92 Å (Nb–N, the film's atom first); contacts within 1.17 times their covalent radii and 0.7 Å of both atoms' shortest: Nb–N 3.4 per nm² at 1.92–2.01 Å, N–In 4.5 per nm² at 2.19–2.34 Å, Nb–In 1.1 per nm² at 3.22 Å", "structure": {"cell_A": [[3.288, 5.368, 0.0], [-13.152, 5.368, 0.0], [0.0, 0.0, 48.0]], "symbols": "In N Al N N Al N In In N Al N N Al N In In N Al N N Al N In In N Al N N Al N In In N Al N N Al N In In N Al N N Al N In In N Al N N Al N In In N Al N N Al N In In N Al N N Al N In In N Al N N Al N In In N Al N N Al N In In N Al N N Al N In In N Al N N Al N In In N Al N N Al N In In N Al N N Al N In In N Al N N Al N In In N Al N N Al N In In N Al N N Al N In In N Al N N Al N In In N Al N N Al N In Nb N Nb N Nb N Nb N Nb N Nb N Nb N Nb N Nb N Nb N Nb N Nb N Nb N Nb N Nb N Nb N Nb N Nb N Nb N Nb N Nb N Nb N Nb N Nb N Nb N Nb N Nb N Nb N Nb N Nb N Nb N Nb N Nb N Nb N Nb N Nb N Nb N Nb N Nb N Nb N Nb N Nb N Nb N Nb N Nb N Nb N Nb N Nb N Nb N Nb N Nb N Nb N Nb N Nb N Nb N", "substrate_atoms": 160, "positions_from_the_learned_potential_A": [[-9.87, 10.54, 6.97], [-9.86, 8.5, 6.82], [-8.22, 8.03, 7.6], [-8.22, 6.15, 7.84], [-8.22, 8.84, 9.36], [-11.51, 5.35, 9.58], [-9.86, 5.88, 10.39], [-9.87, 8.06, 10.46], [-9.86, 10.73, 12.49], [-9.86, 8.55, 12.57], [-8.22, 8.04, 13.43], [-8.22, 6.16, 13.58], [-8.22, 8.85, 15.13], [-11.51, 5.36, 15.28], [-9.86, 5.87, 16.14], [-9.86, 8.05, 16.22], [-9.86, 10.73, 18.25], [-9.86, 8.55, 18.33], [-8.22, 8.04, 19.19], [-8.22, 6.16, 19.35], [-8.22, 8.85, 20.89], [-11.51, 5.36, 21.04], [-9.86, 5.87, 21.91], [-9.86, 8.05, 21.99], [3.26, 5.34, 23.97], [-9.87, 8.53, 24.12], [-8.21, 8.0, 24.95], [-8.19, 6.13, 25.03], [-8.29, 8.76, 26.7], [-11.52, 5.29, 26.69], [-9.87, 5.67, 27.44], [-9.86, 7.77, 27.76], [-9.87, 5.17, 6.97], [-6.58, 8.5, 6.82], [-4.93, 8.03, 7.6], [-4.93, 6.15, 7.84], [-8.22, 3.48, 9.36], [-8.22, 5.35, 9.58], [-6.58, 5.88, 10.39], [-6.58, 8.06, 10.46], [-9.86, 5.36, 12.49], [-6.58, 8.55, 12.57], [-4.93, 8.04, 13.43], [-4.93, 6.16, 13.58], [-8.22, 3.48, 15.13], [-8.22, 5.36, 15.28], [-6.58, 5.87, 16.14], [-6.58, 8.05, 16.22], [-9.86, 5.36, 18.25], [-6.58, 8.55, 18.33], [-4.93, 8.04, 19.19], [-4.93, 6.16, 19.35], [-8.22, 3.48, 20.89], [-8.22, 5.36, 21.04], [-6.58, 5.87, 21.91], [-6.58, 8.05, 21.99], [-9.87, 5.37, 23.98], [-6.58, 8.57, 24.11], [-4.94, 8.02, 24.95], [-4.97, 6.14, 25.04], [-8.13, 3.43, 26.68], [-8.18, 5.34, 26.7], [-6.59, 5.89, 27.65], [-6.55, 8.65, 27.89], [-6.58, 5.17, 6.97], [-6.58, 3.13, 6.82], [-4.93, 2.66, 7.6], [-1.65, 6.15, 7.84], [-4.93, 3.48, 9.36], [-4.93, 5.35, 9.58], [-3.29, 5.88, 10.39], [-6.58, 2.69, 10.46], [-6.58, 5.36, 12.49], [-6.58, 3.18, 12.57], [-4.93, 2.67, 13.43], [-1.64, 6.16, 13.58], [-4.93, 3.48, 15.13], [-4.93, 5.36, 15.28], [-3.29, 5.87, 16.14], [-3.29, 8.05, 16.22], [-6.58, 5.36, 18.25], [-6.58, 3.18, 18.33], [-4.93, 2.67, 19.19], [-1.64, 6.16, 19.35], [-4.93, 3.48, 20.89], [-4.93, 5.36, 21.04], [-3.29, 5.87, 21.91], [-3.29, 8.05, 21.99], [-6.58, 5.33, 23.94], [-6.57, 3.16, 24.1], [-4.92, 2.67, 24.95], [-1.6, 6.17, 25.01], [-5.03, 3.45, 26.7], [-4.99, 5.37, 26.71], [-3.29, 5.69, 27.43], [-3.29, 7.82, 27.8], [-0.0, 5.17, 6.97], [-0.0, 3.13, 6.82], [-11.51, 8.03, 7.6], [-11.51, 6.15, 7.84], [1.64, 3.48, 9.36], [1.64, 5.35, 9.58], [-0.0, 0.51, 10.39], [-0.0, 2.69, 10.46], [0.0, 5.36, 12.49], [0.0, 3.18, 12.57], [-11.51, 8.04, 13.43], [-11.51, 6.16, 13.58], [1.64, 3.48, 15.13], [1.64, 5.36, 15.28], [0.0, 0.5, 16.14], [0.0, 2.68, 16.22], [0.0, 5.36, 18.25], [0.0, 3.18, 18.33], [-11.51, 8.04, 19.19], [-11.51, 6.16, 19.35], [1.64, 3.48, 20.89], [1.64, 5.36, 21.04], [0.0, 0.5, 21.91], [0.0, 2.68, 21.99], [0.03, 5.35, 23.97], [0.0, 3.18, 24.11], [-11.52, 8.02, 24.97], [-11.56, 6.14, 25.05], [1.66, 3.42, 26.75], [1.64, 5.32, 26.82], [0.03, 0.41, 27.68], [0.02, 2.72, 27.87], [-3.29, 5.17, 6.97], [-3.29, 3.13, 6.82], [-1.64, 2.66, 7.6], [-1.65, 0.78, 7.84], [-1.65, 3.48, 9.36], [-1.64, 5.35, 9.58], [-0.0, 5.88, 10.39], [-3.29, 2.69, 10.46], [-3.29, 5.36, 12.49], [-3.29, 3.18, 12.57], [-1.64, 2.67, 13.43], [-1.64, 0.8, 13.58], [-1.64, 3.48, 15.13], [-1.64, 5.36, 15.28], [0.0, 5.87, 16.14], [-3.29, 2.68, 16.22], [-3.29, 5.36, 18.25], [-3.29, 3.18, 18.33], [-1.64, 2.67, 19.19], [-1.64, 0.8, 19.35], [-1.64, 3.48, 20.89], [-1.64, 5.36, 21.04], [0.0, 5.87, 21.91], [-3.29, 2.68, 21.99], [-3.28, 5.37, 23.99], [-3.27, 3.2, 24.13], [-1.63, 2.64, 24.98], [-1.64, 0.76, 25.14], [-1.54, 3.5, 26.67], [-1.6, 5.41, 26.68], [-0.03, 5.97, 27.66], [-3.27, 3.43, 27.85], [-5.13, 3.39, 41.18], [-2.29, 6.81, 40.28], [-4.39, 2.17, 38.6], [-1.55, 5.59, 37.72], [-5.13, 3.39, 36.0], [-2.29, 6.81, 35.12], [-4.37, 2.14, 33.38], [-1.59, 5.56, 32.58], [-0.33, 6.17, 29.54], [-2.27, 6.83, 30.02], [-6.62, 5.83, 41.18], [-7.08, 3.88, 40.28], [-5.88, 4.61, 38.6], [-6.33, 2.66, 37.72], [-6.63, 5.83, 36.0], [-7.07, 3.88, 35.12], [-5.89, 4.63, 33.39], [-6.31, 2.67, 32.51], [-5.13, 3.39, 30.81], [-7.07, 3.8, 29.94], [-2.74, 4.86, 41.18], [-3.19, 2.9, 40.28], [-1.99, 3.64, 38.6], [-2.44, 1.68, 37.72], [-2.74, 4.86, 36.0], [-3.19, 2.9, 35.12], [-1.99, 3.63, 33.41], [-2.39, 1.7, 32.61], [-1.28, 2.36, 30.88], [-3.19, 2.9, 29.99], [-4.23, 7.3, 41.18], [-4.68, 5.34, 40.28], [-3.49, 6.08, 38.6], [-3.94, 4.12, 37.72], [-4.24, 7.3, 36.0], [-4.68, 5.34, 35.12], [-3.49, 6.07, 33.4], [-3.95, 4.11, 32.52], [-2.7, 4.89, 30.82], [-4.7, 5.32, 30.08], [-9.02, 4.37, 41.18], [-6.18, 7.78, 40.28], [-4.98, 8.52, 38.6], [-5.43, 6.56, 37.72], [-9.02, 4.37, 36.0], [-6.18, 7.78, 35.12], [-4.98, 8.51, 33.41], [-5.39, 6.59, 32.6], [-4.27, 7.25, 30.83], [-6.18, 7.85, 29.97], [-10.51, 6.81, 41.18], [-10.96, 4.85, 40.28], [-9.77, 5.59, 38.6], [-6.93, 9.0, 37.72], [-10.51, 6.81, 36.0], [-10.96, 4.85, 35.12], [-9.76, 5.59, 33.41], [-6.94, 8.99, 32.52], [-8.97, 4.41, 30.83], [-10.99, 4.83, 30.07], [-8.12, 8.27, 41.18], [-8.57, 6.32, 40.28], [-7.37, 7.05, 38.6], [-7.82, 5.1, 37.72], [-8.12, 8.27, 36.0], [-8.57, 6.32, 35.12], [-7.36, 7.03, 33.39], [-7.86, 5.07, 32.6], [-6.62, 5.79, 29.55], [-8.54, 6.33, 30.08], [-12.9, 5.35, 41.18], [-10.06, 8.76, 40.28], [-8.87, 9.49, 38.6], [-9.32, 7.54, 37.72], [-12.9, 5.34, 36.0], [-10.06, 8.76, 35.12], [-8.88, 9.51, 33.39], [-9.3, 7.55, 32.52], [-8.12, 8.26, 30.83], [-10.06, 8.7, 29.93], [-1.24, 2.42, 41.18], [1.59, 5.83, 40.28], [-0.5, 1.2, 38.6], [2.34, 4.61, 37.72], [-1.25, 2.42, 36.0], [1.59, 5.83, 35.12], [-0.49, 1.17, 33.4], [2.3, 4.58, 32.6], [-12.89, 5.36, 29.59], [1.6, 5.82, 30.1], [1.15, 3.88, 41.18], [0.7, 1.93, 40.28], [-11.26, 8.03, 38.6], [-11.71, 6.08, 37.72], [1.14, 3.88, 36.0], [0.7, 1.93, 35.12], [-11.26, 8.03, 33.41], [-11.66, 6.1, 32.6], [-10.54, 6.77, 30.83], [0.69, 1.99, 30.02], [-0.35, 6.32, 41.18], [-0.8, 4.37, 40.28], [0.4, 5.1, 38.6], [-0.05, 3.15, 37.72], [-0.35, 6.32, 36.0], [-0.8, 4.37, 35.12], [0.39, 5.11, 33.39], [-0.05, 3.14, 32.53], [1.18, 3.91, 30.86], [-0.8, 4.26, 30.01]], "relaxed_positions_A": [[-9.87, 10.54, 6.97], [-9.86, 8.5, 6.82], [-8.22, 8.03, 7.6], [-8.22, 6.15, 7.84], [-8.22, 8.84, 9.36], [-11.51, 5.35, 9.58], [-9.86, 5.88, 10.39], [-9.87, 8.06, 10.46], [-9.86, 10.73, 12.49], [-9.86, 8.55, 12.57], [-8.22, 8.04, 13.43], [-8.22, 6.16, 13.58], [-8.22, 8.85, 15.13], [-11.51, 5.36, 15.28], [-9.86, 5.87, 16.14], [-9.86, 8.05, 16.22], [-9.86, 10.73, 18.25], [-9.86, 8.55, 18.33], [-8.22, 8.04, 19.19], [-8.22, 6.16, 19.35], [-8.22, 8.85, 20.89], [-11.51, 5.36, 21.04], [-9.86, 5.87, 21.91], [-9.86, 8.05, 21.99], [3.27, 5.34, 24.0], [-9.87, 8.53, 24.11], [-8.21, 8.0, 24.96], [-8.19, 6.13, 25.06], [-8.26, 8.78, 26.68], [-11.48, 5.3, 26.75], [-9.86, 5.76, 27.49], [-9.87, 7.86, 27.76], [-9.87, 5.17, 6.97], [-6.58, 8.5, 6.82], [-4.93, 8.03, 7.6], [-4.93, 6.15, 7.84], [-8.22, 3.48, 9.36], [-8.22, 5.35, 9.58], [-6.58, 5.88, 10.39], [-6.58, 8.06, 10.46], [-9.86, 5.36, 12.49], [-6.58, 8.55, 12.57], [-4.93, 8.04, 13.43], [-4.93, 6.16, 13.58], [-8.22, 3.48, 15.13], [-8.22, 5.36, 15.28], [-6.58, 5.87, 16.14], [-6.58, 8.05, 16.22], [-9.86, 5.36, 18.25], [-6.58, 8.55, 18.33], [-4.93, 8.04, 19.19], [-4.93, 6.16, 19.35], [-8.22, 3.48, 20.89], [-8.22, 5.36, 21.04], [-6.58, 5.87, 21.91], [-6.58, 8.05, 21.99], [-9.87, 5.37, 24.01], [-6.58, 8.56, 24.1], [-4.93, 8.03, 24.96], [-4.97, 6.16, 25.05], [-8.13, 3.44, 26.67], [-8.22, 5.35, 26.77], [-6.59, 5.94, 27.67], [-6.54, 8.31, 27.79], [-6.58, 5.17, 6.97], [-6.58, 3.13, 6.82], [-4.93, 2.66, 7.6], [-1.65, 6.15, 7.84], [-4.93, 3.48, 9.36], [-4.93, 5.35, 9.58], [-3.29, 5.88, 10.39], [-6.58, 2.69, 10.46], [-6.58, 5.36, 12.49], [-6.58, 3.18, 12.57], [-4.93, 2.67, 13.43], [-1.64, 6.16, 13.58], [-4.93, 3.48, 15.13], [-4.93, 5.36, 15.28], [-3.29, 5.87, 16.14], [-3.29, 8.05, 16.22], [-6.58, 5.36, 18.25], [-6.58, 3.18, 18.33], [-4.93, 2.67, 19.19], [-1.64, 6.16, 19.35], [-4.93, 3.48, 20.89], [-4.93, 5.36, 21.04], [-3.29, 5.87, 21.91], [-3.29, 8.05, 21.99], [-6.58, 5.33, 23.97], [-6.57, 3.16, 24.09], [-4.92, 2.67, 24.97], [-1.6, 6.17, 25.02], [-5.04, 3.46, 26.7], [-5.0, 5.37, 26.74], [-3.29, 5.7, 27.44], [-3.28, 7.83, 27.85], [-0.0, 5.17, 6.97], [-0.0, 3.13, 6.82], [-11.51, 8.03, 7.6], [-11.51, 6.15, 7.84], [1.64, 3.48, 9.36], [1.64, 5.35, 9.58], [-0.0, 0.51, 10.39], [-0.0, 2.69, 10.46], [0.0, 5.36, 12.49], [0.0, 3.18, 12.57], [-11.51, 8.04, 13.43], [-11.51, 6.16, 13.58], [1.64, 3.48, 15.13], [1.64, 5.36, 15.28], [0.0, 0.5, 16.14], [0.0, 2.68, 16.22], [0.0, 5.36, 18.25], [0.0, 3.18, 18.33], [-11.51, 8.04, 19.19], [-11.51, 6.16, 19.35], [1.64, 3.48, 20.89], [1.64, 5.36, 21.04], [0.0, 0.5, 21.91], [0.0, 2.68, 21.99], [0.03, 5.35, 23.99], [0.0, 3.18, 24.1], [-11.52, 8.02, 24.98], [-11.55, 6.14, 25.08], [1.64, 3.45, 26.72], [1.63, 5.34, 26.84], [0.03, 0.4, 27.7], [0.03, 2.66, 27.85], [-3.29, 5.17, 6.97], [-3.29, 3.13, 6.82], [-1.64, 2.66, 7.6], [-1.65, 0.78, 7.84], [-1.65, 3.48, 9.36], [-1.64, 5.35, 9.58], [-0.0, 5.88, 10.39], [-3.29, 2.69, 10.46], [-3.29, 5.36, 12.49], [-3.29, 3.18, 12.57], [-1.64, 2.67, 13.43], [-1.64, 0.8, 13.58], [-1.64, 3.48, 15.13], [-1.64, 5.36, 15.28], [0.0, 5.87, 16.14], [-3.29, 2.68, 16.22], [-3.29, 5.36, 18.25], [-3.29, 3.18, 18.33], [-1.64, 2.67, 19.19], [-1.64, 0.8, 19.35], [-1.64, 3.48, 20.89], [-1.64, 5.36, 21.04], [0.0, 5.87, 21.91], [-3.29, 2.68, 21.99], [-3.29, 5.37, 24.01], [-3.27, 3.19, 24.12], [-1.63, 2.65, 24.98], [-1.64, 0.77, 25.14], [-1.53, 3.5, 26.67], [-1.6, 5.42, 26.7], [-0.04, 6.0, 27.65], [-3.27, 3.4, 27.85], [-5.14, 3.41, 41.21], [-2.3, 6.82, 40.31], [-4.39, 2.19, 38.62], [-1.55, 5.61, 37.74], [-5.14, 3.41, 36.02], [-2.3, 6.82, 35.15], [-4.38, 2.16, 33.4], [-1.61, 5.56, 32.62], [-0.34, 6.19, 29.54], [-2.28, 6.85, 30.03], [-6.63, 5.85, 41.21], [-7.08, 3.9, 40.31], [-5.89, 4.63, 38.62], [-6.34, 2.68, 37.74], [-6.63, 5.85, 36.02], [-7.08, 3.9, 35.15], [-5.89, 4.64, 33.39], [-6.32, 2.68, 32.54], [-5.15, 3.41, 30.85], [-7.08, 3.8, 29.93], [-2.74, 4.88, 41.21], [-3.2, 2.92, 40.31], [-2.0, 3.65, 38.62], [-2.45, 1.7, 37.74], [-2.75, 4.87, 36.02], [-3.19, 2.92, 35.15], [-2.0, 3.65, 33.45], [-2.38, 1.73, 32.62], [-1.28, 2.38, 30.88], [-3.2, 2.94, 29.98], [-4.24, 7.32, 41.21], [-4.69, 5.36, 40.31], [-3.5, 6.09, 38.62], [-3.94, 4.14, 37.74], [-4.24, 7.31, 36.02], [-4.69, 5.36, 35.15], [-3.49, 6.09, 33.45], [-3.94, 4.12, 32.55], [-2.69, 4.91, 30.84], [-4.7, 5.34, 30.14], [-9.02, 4.39, 41.21], [-6.19, 7.8, 40.31], [-4.99, 8.53, 38.62], [-5.44, 6.58, 37.74], [-9.02, 4.39, 36.02], [-6.18, 7.8, 35.15], [-4.99, 8.53, 33.45], [-5.38, 6.62, 32.62], [-4.28, 7.28, 30.86], [-6.19, 7.89, 29.96], [-10.52, 6.83, 41.21], [-10.97, 4.87, 40.31], [-9.77, 5.61, 38.62], [-6.93, 9.02, 37.74], [-10.52, 6.83, 36.02], [-10.97, 4.87, 35.15], [-9.77, 5.61, 33.45], [-6.94, 9.01, 32.55], [-8.98, 4.42, 30.85], [-11.0, 4.87, 30.14], [-8.13, 8.29, 41.21], [-8.58, 6.34, 40.31], [-7.38, 7.07, 38.62], [-7.83, 5.12, 37.74], [-8.13, 8.29, 36.02], [-8.58, 6.34, 35.15], [-7.37, 7.05, 33.4], [-7.89, 5.07, 32.62], [-6.62, 5.79, 29.64], [-8.54, 6.34, 30.15], [-12.91, 5.36, 41.21], [-10.07, 8.78, 40.31], [-8.88, 9.51, 38.62], [-9.32, 7.56, 37.74], [-12.91, 5.36, 36.02], [-10.07, 8.78, 35.15], [-8.88, 9.53, 33.4], [-9.32, 7.57, 32.54], [-8.12, 8.28, 30.85], [-10.07, 8.71, 29.9], [-1.25, 2.44, 41.21], [1.59, 5.85, 40.31], [-0.51, 1.21, 38.62], [2.33, 4.63, 37.74], [-1.25, 2.43, 36.02], [1.59, 5.85, 35.15], [-0.49, 1.19, 33.43], [2.26, 4.59, 32.61], [-12.9, 5.39, 29.66], [1.58, 5.85, 30.09], [1.14, 3.9, 41.21], [0.69, 1.94, 40.31], [-11.27, 8.05, 38.62], [-11.72, 6.09, 37.74], [1.14, 3.9, 36.02], [0.69, 1.94, 35.15], [-11.27, 8.05, 33.45], [-11.65, 6.14, 32.62], [-10.56, 6.79, 30.85], [0.69, 2.05, 30.01], [-0.35, 6.34, 41.21], [-0.8, 4.38, 40.31], [0.39, 5.12, 38.62], [-0.06, 3.17, 37.74], [-0.36, 6.34, 36.02], [-0.8, 4.38, 35.15], [0.38, 5.13, 33.43], [-0.05, 3.17, 32.55], [1.17, 3.94, 30.86], [-0.8, 4.29, 30.04]], "largest_force_eV_per_A": 0.052}, "notes_on_the_results": {"known_limit": "Under AlInN₂(010), the ordered cell's planes have unlike shares of its two mixed elements, where a random alloy's are alike. So the bare levels and the values there belong to that ordering and ending, and needn't be the alloy's. Against measurements of liquid metals on crystals with a gap, this method's works of separation did worse than predicting no change. They are those of ideal, clean faces, and can be many times the measured ones, above all on diamond, SiC and nitrides. ", "warnings": ["The Fermi level has reached r²SCAN's own conduction band, whose carriers hold it back, so the barriers are less sure. The edges are read just behind the relaxed atoms.", "The joined cell has rearranged, moving an atom of Nb in NbN by 1.3 Å, and another search could end elsewhere."]}, "run_times": ["structure search with the learned potential PET-MAD and D3 (270 atoms): 722 s on 16 vCPUs (AMD EPYC).", "r²SCAN+rVV10 potentials and edges of a bulk crystal in our DFT code (8 atoms): 5 s on 16 vCPUs (AMD EPYC).", "HSE06 band edges of a bulk crystal in our DFT code (8 atoms): 9 s on 16 vCPUs (AMD EPYC).", "r²SCAN+rVV10 relaxation of a slab in our DFT code, 3 runs (110 to 270 atoms): 129 to 1,138 s each on 16 vCPUs (AMD EPYC, Intel Xeon).", "r²SCAN+rVV10 single point of a slab in our DFT code (270 atoms): 332 s on 60 vCPUs (AMD EPYC).", "r²SCAN+rVV10 single point of a slab in our DFT code, 2 runs (110 to 160 atoms): 83 to 95 s each on 16 vCPUs (AMD EPYC)."]}